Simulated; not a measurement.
{"material": "P-62m Pd₂Si(11-21) on F-43m AlSb(110)", "family": "metals on semiconductors and insulators", "design": {"substrate": "AlSb", "film": "Pd2Si", "fit": 1}, "method": "One abrupt interface between two stoichiometric slabs in vacuum, at 0 K, with the film strained to the substrate. Indices are on the axes of each space group's standard setting. Each crystal was relaxed beforehand in r²SCAN+rVV10 in VASP. The learned potential PET-MAD ranked its faces and endings, and with D3 chose the arrangement, and but for magnetic metals and some other magnets set the film's thinning and inner displacements and each slab's far face, which DFT holds as they are. r²SCAN+rVV10 in our DFT code (PAW, 480 eV, dipole correction) relaxed up to 6 Å on each side of the interface, and the same atoms of each slab alone, for up to three pairs of endings. The values are those of the pair with the highest work of separation less the cost of its two cuts, which is the potential's less what the bare slabs gain in DFT. Band edges are those of the unstrained bulk crystals in HSE06, plus any spin–orbit shift from r²SCAN in VASP, lined up by the atoms' potentials in each slab's middle, and followed to the interface along any field there.", "check_against_measurements": {"summary": "The barriers were compared with published measurements on 249 pairs, whatever face was measured and with a pair's two barriers related by its measured gap, and were 0.45 eV off for electrons and 0.53 for holes (root mean square), with the largest misses on wide gaps. Their differences between two substrates under one metal beat predicting none, though for electrons only narrowly without the gaps of over 5 eV, but those between two metals on one substrate didn't: they were 0.44 eV off against 0.38, though 70% of those measured at 0.2 eV or more had the right sign. The works were compared with those of 62 pairs, mostly from liquid drops on ceramics or glass and then raised by 28% (the median by which the solid metals' calculated surface energies exceed their liquids' measured surface tensions), and were 0.76 J/m² too high on average, most of all on nitrides, SiC and diamond, and their differences were worse than predicting none (1.04 against 0.54 J/m²). The dipole is unchecked. Where two metals' barriers were calculated to differ by 0.65 eV or more, the measured difference was typically a third of that, so a ranking of metals is the calculation's, and may not hold in real contacts. The 25 electron barriers that were calculated at 0.6 eV or less, with 1.5 eV or more for holes, were 0.5 eV too low on average. About a fifth of the library was added after this comparison: most of its magnets, ordered alloys and semimetals, every crystal of over 24 atoms, and those with Pr, Nd or a noble gas. Eleven electron barriers with those metals, seven of them Cr's, were then 0.77 eV off, or 0.43 without Cr on BN, which was 2.2 eV too low. Three more were stopped unfinished.", "properties": {"electron barrier": {"bar": "missed, with an error in a change of substrate of 0.63 eV, against a bar of 0.40 and 1.31 for predicting no change", "least_change_taken_as_resolved": "0.65 eV"}, "hole barrier": {"bar": "missed, with an error in a change of substrate of 0.80 eV, against a bar of 0.40 and 1.71 for predicting no change", "least_change_taken_as_resolved": "0.8 eV"}}, "failed": {"a barrier's change between two metals on one substrate": "an error of 0.44 eV, against a bar of 0.40 and 0.38 for predicting no change", "work of separation": "an error in a change of 1.04 J/m², against a bar of 0.45 and 0.54 for predicting no change"}}, "known_limit": "Against measurements of liquid metals on crystals with a gap, this method's works of separation did worse than predicting no change. They are those of ideal, clean faces, and can be many times the measured ones, above all on diamond, SiC and nitrides. Our DFT code often warns that a k-mesh, which is shifted off Γ, lacks the crystal's symmetry. For 107 bulk crystals with that warning, the HSE06 gaps were within 0.1 eV of VASP's. Its effect on the slabs is untested.", "warnings": ["Nothing tests how far the two crystals would react in time, or whether this interface could be grown. Other faces, endings or oxygen contents can give very different values."], "substrate": {"formula": "AlSb", "space_group": "F-43m", "lattice_lengths_A": [6.165, 6.165, 6.165], "face": "(110)", "cells_in_the_ending": 1, "outer_planes_before_relaxing": "AlSb, AlSb at 2.2 Å", "on_the_relaxed_bare_face": "each element's outermost atom lies at a depth of 0.0 Å for Sb and 0.8 Å for Al", "hse06_gap_eV": 1.55, "r2scan_rvv10_gap_without_spin_orbit_coupling_eV": 1.45, "spin_orbit_coupling_included": true, "bare_ionisation_energy_eV": 5.07, "bare_electron_affinity_eV": 3.51}, "film": {"formula": "Pd2Si", "space_group": "P-62m", "lattice_lengths_A": [6.466, 6.466, 3.492], "face": "(11-21)", "cells_in_the_ending": 1, "outer_planes_before_relaxing": "Pd₂Si₂, Pd₃ at 0.6 Å, PdSi at 1.2 Å, Pd₂Si₂ at 2.5 Å", "on_the_relaxed_bare_face": "each element's outermost atom lies at a depth of 0.0 Å for Si and 0.0 Å for Pd", "note": "The lattice lengths are the unstrained crystal's, and the bare levels the strained film's.", "bare_work_function_eV": 5.07}, "fit": "2 cells of Pd₂Si(11-21) on 4 of AlSb(110), with [1-213] along [1-1-2], in 107.5 Å² and 178 atoms; the film is strained by +2.8% and −1.8% in the plane and −0.3% along its normal", "values": {"electron_barrier_eV": 0.99, "hole_barrier_eV": 0.57, "work_of_separation_J_per_m2": 1.4, "shortest_distance_across_A": 2.5, "interface_dipole_eV": 0.57}, "standard_errors": {}, "definitions": {"electron_barrier_eV": "The substrate's conduction edge less the Fermi level.", "hole_barrier_eV": "The Fermi level less the substrate's valence edge.", "work_of_separation_J_per_m2": "The energy to part the interface into two relaxed slabs, with the film still strained.", "shortest_distance_across_A": "The shortest distance between an atom of the substrate and one of the film.", "interface_dipole_eV": "How far joining raises the film's levels against the substrate's, from where a common vacuum level puts them."}, "search": ["the learned potential PET-MAD, with D3's dispersion, relaxed 32 placings, and has a work of separation of 1.52 J/m² for this one", "AlSb ends, before relaxing and in one cell of its face, in AlSb, AlSb at 2.2 Å", "Pd₂Si ends, before relaxing and in one cell of its face, in Pd₂Si₂, Pd₃ at 0.6 Å, PdSi at 1.2 Å, Pd₂Si₂ at 2.5 Å"], "other_endings": [], "bonding": "shortest distance across 2.50 Å (Si–Al, the film's atom first); contacts within 1.17 times their covalent radii and 0.7 Å of both atoms' shortest: Si–Al 1.9 per nm² at 2.50–2.69 Å, Pd–Al 8.4 per nm² at 2.51–2.85 Å, Si–Sb 1.9 per nm² at 2.57–2.68 Å, Pd–Sb 6.5 per nm² at 2.66–3.16 Å", "structure": {"cell_A": [[4.359, 6.165, 0.0], [-13.078, 6.165, 0.0], [0.0, 0.0, 48.0]], "symbols": "Al Sb Al Sb Al Sb Al Sb Al Sb Al Sb Al Sb Al Sb Al Sb Al Sb Al Sb Al Sb Al Sb Al Sb Al Sb Al Sb Al Sb Al Sb Al Sb Al Sb Al Sb Al Sb Al Sb Al Sb Al Sb Al Sb Al Sb Al Sb Al Sb Al Sb Al Sb Al Sb Al Sb Al Sb Al Sb Al Sb Al Sb Al Sb Al Sb Al Sb Al Sb Al Sb Al Sb Al Sb Si Pd Pd Pd Pd Pd Pd Si Si Si Pd Pd Pd Pd Pd Pd Si Si Si Pd Pd Pd Pd Pd Pd Si Si Si Pd Pd Pd Pd Pd Pd Si Si Si Pd Pd Pd Pd Pd Pd Si Si Si Pd Pd Pd Pd Pd Pd Si Si Si Pd Pd Pd Pd Pd Pd Si Si Si Pd Pd Pd Pd Pd Pd Si Si Si Pd Pd Pd Pd Pd Pd Si Si Si Pd Pd Pd Pd Pd Pd Si Si", "substrate_atoms": 88, "positions_from_the_learned_potential_A": [[-8.73, 6.65, 7.72], [-6.54, 7.9, 6.91], [-6.54, 9.22, 9.24], [-8.72, 10.77, 9.37], [-8.72, 6.19, 11.53], [-6.54, 7.74, 11.49], [-6.54, 9.25, 13.69], [-8.72, 10.79, 13.69], [-8.72, 6.17, 15.87], [-6.54, 7.71, 15.87], [-6.54, 9.25, 18.05], [-8.72, 10.79, 18.05], [-8.72, 6.17, 20.23], [-6.54, 7.71, 20.23], [-6.54, 9.25, 22.41], [-8.72, 10.79, 22.41], [-8.8, 6.13, 24.62], [-6.57, 7.6, 24.52], [-6.58, 9.08, 26.69], [-8.6, 10.78, 26.74], [-9.5, 5.49, 29.24], [-6.61, 7.09, 28.58], [-4.37, 6.65, 7.72], [-2.18, 7.9, 6.91], [-2.18, 9.22, 9.24], [-8.72, 4.61, 9.37], [-4.36, 6.19, 11.53], [-2.18, 7.74, 11.49], [-2.18, 9.25, 13.69], [-8.72, 4.62, 13.69], [-4.36, 6.17, 15.87], [-2.18, 7.71, 15.87], [-6.54, 3.08, 18.05], [-8.72, 4.62, 18.05], [-4.36, 6.17, 20.23], [-2.18, 7.71, 20.23], [-6.54, 3.08, 22.41], [-8.72, 4.62, 22.41], [-4.37, 6.11, 24.61], [-2.2, 7.67, 24.54], [-6.58, 3.14, 26.61], [-8.83, 4.54, 26.8], [-4.36, 5.7, 29.18], [-2.47, 7.62, 28.64], [-0.01, 0.49, 7.72], [-10.9, 7.9, 6.91], [-10.9, 9.22, 9.24], [0.0, 4.61, 9.37], [-0.0, 0.02, 11.53], [-10.9, 7.74, 11.49], [2.18, 3.08, 13.69], [0.0, 4.62, 13.69], [-0.0, 0.0, 15.87], [-10.9, 7.71, 15.87], [2.18, 3.08, 18.05], [0.0, 4.62, 18.05], [4.36, 6.17, 20.23], [-10.9, 7.71, 20.23], [2.18, 3.08, 22.41], [0.0, 4.62, 22.41], [-13.02, 6.17, 24.57], [-10.9, 7.78, 24.64], [2.18, 3.28, 26.74], [0.02, 4.81, 26.81], [-12.78, 6.22, 28.85], [-10.7, 8.01, 28.97], [-0.01, 6.65, 7.72], [-2.18, 1.73, 6.91], [-2.18, 3.06, 9.24], [-4.36, 4.61, 9.37], [-0.0, 6.19, 11.53], [-2.18, 1.57, 11.49], [-2.18, 3.08, 13.69], [-4.36, 4.62, 13.69], [-0.0, 6.17, 15.87], [-2.18, 1.54, 15.87], [-2.18, 3.08, 18.05], [-4.36, 4.62, 18.05], [0.0, 6.17, 20.23], [-2.18, 1.54, 20.23], [-2.18, 3.08, 22.41], [-4.36, 4.62, 22.41], [0.03, 6.21, 24.56], [-2.12, 1.54, 24.56], [-2.06, 3.15, 26.66], [-4.32, 4.51, 26.77], [0.13, 6.57, 28.87], [-1.87, 1.63, 28.8], [-9.7, 5.26, 41.07], [-4.81, 9.15, 41.09], [-4.2, 6.5, 40.59], [-5.03, 3.6, 40.65], [-8.74, 7.46, 40.63], [-7.44, 4.96, 40.08], [-0.75, 6.91, 40.09], [-6.41, 7.57, 40.16], [-2.71, 8.56, 40.15], [-3.85, 4.84, 38.9], [-9.84, 5.55, 38.68], [-4.98, 8.96, 38.33], [-5.75, 6.23, 38.26], [-2.85, 7.07, 38.24], [-8.09, 7.66, 37.87], [-5.87, 3.38, 37.93], [-7.09, 10.22, 37.61], [-7.79, 5.06, 37.6], [-4.49, 7.3, 36.48], [-3.94, 4.9, 36.43], [-9.89, 5.29, 35.97], [-6.38, 8.69, 35.92], [-3.48, 9.5, 35.93], [-2.19, 7.01, 35.48], [-6.44, 5.82, 35.54], [-5.51, 3.39, 35.34], [-8.4, 7.48, 35.35], [-5.1, 9.79, 34.07], [-4.56, 7.42, 34.06], [-3.97, 4.71, 33.65], [-0.42, 8.13, 33.54], [-8.43, 5.83, 33.59], [-2.79, 9.5, 33.16], [-7.02, 8.34, 33.12], [-6.1, 5.84, 32.99], [-2.53, 6.95, 32.93], [-3.51, 3.06, 31.71], [-4.98, 10.07, 31.46], [-4.77, 7.26, 31.26], [-5.37, 4.44, 31.15], [-2.69, 5.33, 31.16], [-7.68, 6.14, 30.88], [-1.06, 7.73, 30.93], [-6.73, 8.59, 30.66], [-2.93, 9.34, 30.64], [-3.16, 2.18, 41.07], [1.73, 6.07, 41.09], [2.34, 3.41, 40.59], [-11.57, 6.68, 40.65], [-2.2, 4.37, 40.63], [-0.91, 1.88, 40.08], [-7.29, 10.0, 40.09], [0.13, 4.49, 40.16], [3.83, 5.48, 40.15], [-10.39, 7.92, 38.9], [-3.3, 2.47, 38.68], [1.55, 5.88, 38.33], [0.79, 3.14, 38.26], [-9.39, 10.15, 38.24], [-1.55, 4.57, 37.87], [-12.41, 6.47, 37.93], [-0.55, 7.14, 37.61], [-1.25, 1.98, 37.6], [2.05, 4.21, 36.48], [-10.48, 7.99, 36.43], [-3.35, 2.2, 35.97], [0.16, 5.6, 35.92], [3.05, 6.42, 35.93], [-8.72, 10.14, 35.52], [0.1, 2.74, 35.53], [-12.04, 6.45, 35.36], [-1.88, 4.4, 35.37], [1.4, 6.69, 34.1], [1.94, 4.33, 33.98], [-10.48, 7.81, 33.64], [-6.93, 11.2, 33.49], [-1.97, 2.73, 33.65], [3.76, 6.44, 33.28], [-0.66, 5.3, 33.24], [0.36, 2.72, 33.01], [-8.97, 9.91, 33.12], [-10.01, 6.3, 31.79], [1.47, 6.71, 31.59], [1.64, 3.88, 31.13], [-12.11, 7.35, 31.23], [-9.11, 8.56, 31.18], [-1.23, 2.93, 31.02], [-7.41, 10.88, 30.61], [-0.32, 5.13, 30.81], [3.48, 5.38, 31.14]], "relaxed_positions_A": [[-8.73, 6.65, 7.72], [-6.54, 7.9, 6.91], [-6.54, 9.22, 9.24], [-8.72, 10.77, 9.37], [-8.72, 6.19, 11.53], [-6.54, 7.74, 11.49], [-6.54, 9.25, 13.69], [-8.72, 10.79, 13.69], [-8.72, 6.17, 15.87], [-6.54, 7.71, 15.87], [-6.54, 9.25, 18.05], [-8.72, 10.79, 18.05], [-8.72, 6.17, 20.23], [-6.54, 7.71, 20.23], [-6.54, 9.25, 22.41], [-8.72, 10.79, 22.41], [-8.8, 6.14, 24.63], [-6.57, 7.6, 24.53], [-6.57, 9.06, 26.72], [-8.6, 10.77, 26.74], [-9.48, 5.54, 29.23], [-6.54, 7.04, 28.61], [-4.37, 6.65, 7.72], [-2.18, 7.9, 6.91], [-2.18, 9.22, 9.24], [-8.72, 4.61, 9.37], [-4.36, 6.19, 11.53], [-2.18, 7.74, 11.49], [-2.18, 9.25, 13.69], [-8.72, 4.62, 13.69], [-4.36, 6.17, 15.87], [-2.18, 7.71, 15.87], [-6.54, 3.08, 18.05], [-8.72, 4.62, 18.05], [-4.36, 6.17, 20.23], [-2.18, 7.71, 20.23], [-6.54, 3.08, 22.41], [-8.72, 4.62, 22.41], [-4.37, 6.12, 24.62], [-2.21, 7.69, 24.55], [-6.57, 3.15, 26.64], [-8.84, 4.54, 26.8], [-4.3, 5.62, 29.21], [-2.48, 7.59, 28.65], [-0.01, 0.49, 7.72], [-10.9, 7.9, 6.91], [-10.9, 9.22, 9.24], [0.0, 4.61, 9.37], [-0.0, 0.02, 11.53], [-10.9, 7.74, 11.49], [2.18, 3.08, 13.69], [0.0, 4.62, 13.69], [0.0, 0.0, 15.87], [-10.9, 7.71, 15.87], [2.18, 3.08, 18.05], [0.0, 4.62, 18.05], [4.36, 6.17, 20.23], [-10.9, 7.71, 20.23], [2.18, 3.08, 22.41], [0.0, 4.62, 22.41], [-13.02, 6.16, 24.58], [-10.9, 7.78, 24.63], [2.17, 3.29, 26.74], [0.02, 4.84, 26.8], [-12.82, 6.19, 28.89], [-10.74, 7.99, 28.95], [-0.01, 6.65, 7.72], [-2.18, 1.73, 6.91], [-2.18, 3.06, 9.24], [-4.36, 4.61, 9.37], [-0.0, 6.19, 11.53], [-2.18, 1.57, 11.49], [-2.18, 3.08, 13.69], [-4.36, 4.62, 13.69], [0.0, 6.17, 15.87], [-2.18, 1.54, 15.87], [-2.18, 3.08, 18.05], [-4.36, 4.62, 18.05], [0.0, 6.17, 20.23], [-2.18, 1.54, 20.23], [-2.18, 3.08, 22.41], [-4.36, 4.62, 22.41], [0.03, 6.23, 24.55], [-2.11, 1.54, 24.55], [-2.04, 3.17, 26.63], [-4.31, 4.51, 26.77], [0.16, 6.58, 28.88], [-1.86, 1.64, 28.76], [-9.7, 5.27, 41.1], [-4.81, 9.16, 41.12], [-4.2, 6.51, 40.61], [-5.02, 3.61, 40.68], [-8.73, 7.47, 40.65], [-7.44, 4.97, 40.1], [-0.74, 6.92, 40.12], [-6.4, 7.58, 40.18], [-2.71, 8.57, 40.18], [-3.85, 4.85, 38.93], [-9.84, 5.56, 38.71], [-4.98, 8.97, 38.36], [-5.75, 6.24, 38.28], [-2.85, 7.08, 38.27], [-8.09, 7.67, 37.89], [-5.87, 3.39, 37.96], [-7.08, 10.23, 37.64], [-7.78, 5.07, 37.63], [-4.49, 7.31, 36.51], [-3.94, 4.91, 36.46], [-9.89, 5.3, 36.0], [-6.37, 8.7, 35.94], [-3.48, 9.51, 35.95], [-2.2, 7.0, 35.46], [-6.43, 5.84, 35.55], [-5.51, 3.4, 35.35], [-8.41, 7.49, 35.38], [-5.1, 9.8, 34.11], [-4.56, 7.42, 34.06], [-4.05, 4.68, 33.68], [-0.42, 8.14, 33.53], [-8.44, 5.86, 33.61], [-2.79, 9.52, 33.2], [-7.03, 8.35, 33.14], [-6.11, 5.83, 33.01], [-2.52, 6.98, 32.93], [-3.5, 3.03, 31.67], [-4.99, 10.03, 31.53], [-4.84, 7.2, 31.27], [-5.39, 4.38, 31.17], [-2.68, 5.32, 31.22], [-7.69, 6.1, 30.9], [-1.03, 7.7, 30.9], [-6.75, 8.58, 30.65], [-2.95, 9.26, 30.69], [-3.16, 2.19, 41.1], [1.73, 6.08, 41.12], [2.34, 3.42, 40.61], [-11.56, 6.69, 40.68], [-2.2, 4.38, 40.65], [-0.9, 1.89, 40.1], [-7.28, 10.01, 40.12], [0.14, 4.5, 40.18], [3.83, 5.49, 40.18], [-10.39, 7.93, 38.93], [-3.3, 2.48, 38.71], [1.56, 5.89, 38.36], [0.79, 3.15, 38.28], [-9.38, 10.16, 38.27], [-1.55, 4.58, 37.89], [-12.41, 6.48, 37.96], [-0.54, 7.15, 37.64], [-1.24, 1.99, 37.63], [2.05, 4.22, 36.51], [-10.48, 8.0, 36.46], [-3.35, 2.21, 36.0], [0.17, 5.61, 35.94], [3.06, 6.43, 35.95], [-8.73, 10.12, 35.52], [0.1, 2.76, 35.54], [-12.04, 6.47, 35.37], [-1.88, 4.43, 35.39], [1.41, 6.73, 34.15], [1.94, 4.35, 34.01], [-10.5, 7.81, 33.65], [-6.96, 11.2, 33.52], [-1.98, 2.78, 33.65], [3.77, 6.53, 33.32], [-0.67, 5.33, 33.3], [0.35, 2.77, 32.99], [-8.99, 9.89, 33.1], [-10.02, 6.29, 31.81], [1.47, 6.69, 31.67], [1.66, 3.89, 31.13], [-12.11, 7.36, 31.24], [-9.11, 8.52, 31.17], [-1.22, 2.92, 31.0], [-7.36, 10.89, 30.63], [-0.31, 5.13, 30.86], [3.51, 5.39, 31.2]], "largest_force_eV_per_A": 0.023}, "run_times": ["structure search with the learned potential PET-MAD and D3 (178 atoms): 334 s on 16 vCPUs (AMD EPYC).", "r²SCAN+rVV10 potentials and edges of a bulk crystal in our DFT code (2 atoms): 8 s on 16 vCPUs (AMD EPYC).", "HSE06 band edges of a bulk crystal in our DFT code (2 atoms): 15 s on 16 vCPUs (AMD EPYC).", "r²SCAN+rVV10 relaxation of a slab in our DFT code, 3 runs (88 to 178 atoms): 56 to 541 s each on 16 vCPUs (AMD EPYC, Intel Xeon).", "r²SCAN+rVV10 single point of a slab in our DFT code, 3 runs (88 to 178 atoms): 68 to 341 s each on 16 vCPUs (AMD EPYC)."]}